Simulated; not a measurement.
{"property": "segregation of a dopant, solute or vacancy to a planar fault", "host": "ZnO", "host_structure": "wurtzite", "fault": "I2 stacking fault on (0 0 0 1)", "guest": "interstitial Na, at a charge of +1", "series": ["Interstitials at the I2 stacking fault on (0 0 0 1) in wurtzite ZnO"], "definition": "A segregation energy is that of the cell with the guest at a site, less that with it at the reference, 11.9 Å from the fault's middle. A negative one means that the fault binds the guest. The cell has a uniform background of opposite charge, and no free carriers. The record is for this charge alone, which needn't be the stable one. The fault is polar: in r²SCAN an electron's potential energy steps by −0.168 eV across it, as the height rises towards the cation face. So a positive guest lies 0.168 eV higher anywhere above the fault, until free carriers screen the step. Its energies are shifted to count from the crystal on the other side, with the repeated cell's own field taken out. Every method takes r²SCAN's step, so they agree more than they otherwise would.", "method": "r²SCAN, with plane waves and PAW, in a fixed periodic cell of 240 sites, in which the faults lie 26 Å apart and the guest 11.2 Å from its images. The learned potential PET-MAD, which knows no charge, relaxed 32 starts, in the empty spheres and bonds near the fault and far from it. r²SCAN relaxed every atom from 20 starts, among them the potential's lowest forms, shaken and without symmetry. The plane waves faded out smoothly about a cutoff of 540 eV, with Gaussian smearing of 0.01 eV, and energies are taken to zero width. The k-mesh was 2×2×1, shifted off Γ. The DFT code's search for lower electronic states ran on each final structure, and included magnetic ones. HSE06 and PBEsol repeated the main sites as single points on r²SCAN's structures, at 510 and 510 eV. The structures were scaled by 0.999 for PBEsol, which brings the pure host to that functional's own volume. There is no spin–orbit coupling, and no vibration or temperature. Neighbours are listed out to 2.40 Å, or to 1.22 times the nearest one's distance if that is more.", "known_errors": "No segregation energy has been checked against a measurement. Wider or longer cells moved ten guests' energies by 0.003 eV (3%) on average, and at most by 0.019. A search with about three times the starts, and harder shakes, changed one of 32 cases drawn at random by over 0.01 eV: an interstitial H, by 0.08. None of those guests had a lone pair.", "segregation_energy_on_the_lowest_site_found_in_the_fault's_own_layers_eV": {"r2SCAN": 0.739, "HSE06": 0.75, "PBEsol": 0.738}, "agreement": "The methods agree on the sign. They span 0.012, or 2% of their mean size.", "lowest_site_near_the_fault": {"height_ang": -4.04, "segregation_energy_eV": {"r2SCAN": 0.004, "HSE06": -0.007, "PBEsol": 0.011}}, "sites": [{"height_ang": 0.97, "segregation_energy_eV": {"r2SCAN": 0.817}, "r2SCAN": {"neighbours_ang": "6 O at 2.224, 1 Zn at 2.283, 3 Zn at 2.298", "bader_charge_e": 0.82, "gap_on_a_mesh_that_misses_the_band_edges_eV": 1.58}}, {"height_ang": -0.99, "segregation_energy_eV": {"r2SCAN": 0.799}, "r2SCAN": {"neighbours_ang": "4 O at 2.027", "bader_charge_e": 0.8, "gap_on_a_mesh_that_misses_the_band_edges_eV": 1.6}}, {"height_ang": 1.62, "segregation_energy_eV": {"r2SCAN": 0.878}, "r2SCAN": {"neighbours_ang": "4 O at 2.028", "bader_charge_e": 0.8, "gap_on_a_mesh_that_misses_the_band_edges_eV": 1.57}}, {"height_ang": -1.63, "segregation_energy_eV": {"r2SCAN": 0.739, "HSE06": 0.75, "PBEsol": 0.738}, "r2SCAN": {"neighbours_ang": "6 O at 2.224, 1 Zn at 2.279, 3 Zn at 2.300", "bader_charge_e": 0.82, "gap_on_a_mesh_that_misses_the_band_edges_eV": 1.61}}, {"height_ang": 3.8, "segregation_energy_eV": {"r2SCAN": 0.176}, "r2SCAN": {"neighbours_ang": "3 O at 2.152, 3 O at 2.326, 3 Zn at 2.354", "bader_charge_e": 0.82, "gap_on_a_mesh_that_misses_the_band_edges_eV": 1.57}}, {"height_ang": -4.04, "segregation_energy_eV": {"r2SCAN": 0.004, "HSE06": -0.007, "PBEsol": 0.011}, "r2SCAN": {"neighbours_ang": "3 O at 2.151, 3 O at 2.324, 3 Zn at 2.356", "bader_charge_e": 0.82, "gap_on_a_mesh_that_misses_the_band_edges_eV": 1.67}}, {"height_ang": -11.86, "role": "the reference", "stands_at_eV": 0.0, "r2SCAN": {"neighbours_ang": "3 O at 2.151, 3 O at 2.324, 3 Zn at 2.356", "bader_charge_e": 0.82, "gap_on_a_mesh_that_misses_the_band_edges_eV": 1.7}}], "clean_fault_r2SCAN": {"energy_mJ_per_m2": 68.4, "expansion_along_the_normal_ang": 0.025, "volume_for_each_site_ang3": 11.82}, "perfect_crystal_r2SCAN": {"space_group": "P6_3mc (186)", "unstrained_cell_to_which_the_indices_refer": {"a_ang": 3.236, "b_ang": 3.236, "c_ang": 5.212, "alpha": 90.0, "beta": 90.0, "gamma": 120.0}, "bulk_modulus_at_fixed_shape_and_sites_GPa": 150, "unstrained_gap_eV": 1.26}, "structures_r2SCAN": {"about": "The atoms are those nearest the guest, in Å from it, with z along the fault's normal.", "cell_ang": [[9.707, -5.604, 0.0], [0.0, 11.208, 0.0], [-1.618, -0.934, 26.083]], "at_a_height_of_-1.63_ang": ["Na 0.000 0.000 0.000", "O 0.000 -1.812 -1.288", "O 1.570 0.906 -1.288", "O -1.580 -0.912 1.272", "O 0.000 1.825 1.272", "O 1.580 -0.912 1.273", "O -1.570 0.906 -1.288", "Zn 0.000 0.001 2.279", "Zn -1.863 -1.076 -0.813", "Zn 0.000 2.151 -0.813", "Zn 1.863 -1.075 -0.813"], "at_the_reference": ["Na 0.000 0.000 0.000", "O -1.623 -0.937 1.055", "O 0.000 1.874 1.055", "O 1.623 -0.937 1.055", "O 1.561 0.901 -1.468", "O 0.000 -1.802 -1.468", "O -1.561 0.901 -1.468", "Zn -1.839 -1.062 -1.020", "Zn 0.000 2.124 -1.020", "Zn 1.839 -1.062 -1.020", "Zn 1.685 0.973 1.795", "Zn 0.000 -1.946 1.795", "Zn -1.685 0.973 1.795"]}, "run_times": ["r²SCAN relaxation of the perfect crystal, in the DFT code (4 atoms): 13 s on 8 vCPUs (AMD EPYC).", "r²SCAN relaxation of a fault, with single points of it and of the perfect crystal, in the DFT code, 2 runs (20 to 36 atoms): 61 to 100 s each on 16 vCPUs (AMD EPYC).", "a search of a guest's sites and forms on the learned potential PET-MAD (240 atoms): 236 s on 16 vCPUs (Intel Xeon).", "r²SCAN runs of the wide cell without a guest, in the DFT code, 2 runs (240 atoms): 26 to 207 s each on 16 vCPUs (AMD EPYC).", "r²SCAN relaxation and single point of a guest at one site, in the DFT code, 20 runs (241 atoms): 468 to 2,020 s each on 16 vCPUs (AMD EPYC, Intel Xeon).", "HSE06 single points on r²SCAN's structures, in the DFT code (241 atoms): 2,897 s on 32 vCPUs (AMD EPYC).", "PBEsol search for the perfect crystal's volume, in the DFT code (4 atoms): 4 s on 8 vCPUs (AMD EPYC).", "PBEsol single points on r²SCAN's structures, in the DFT code, 3 runs (241 atoms): 249 to 608 s each on 16 vCPUs (AMD EPYC, Intel Xeon)."]}